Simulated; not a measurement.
{"formula": "YAsO", "space_group": "Imm2", "property": "Bader charges", "method": {"name": "r²SCAN, with Bader's analysis of the density", "program": "our DFT code", "known_error": "In our tests on over 100 crystals, our DFT code's and VASP's mean charges of an element differed by 0.01 e in the median, and by about 0.3 e at most, in perchlorates, where our DFT code's match a calculation with all the electrons."}, "notes": ["A Bader charge is not an oxidation state: in a salt it's usually smaller, and in an alloy it also counts how the atoms share the space.", "Our own script averages the atoms' charges, and gives any maximum of the density on a bond between two like atoms of a non-metal or metalloid to those atoms.", "Electrons between the atoms, as in an electride, count as an atom's unless the density has a maximum there."], "structure": {"cell": {"a": 3.938, "b": 14.19, "c": 3.96}, "sites": [["Y", "4d", 0, 0.174, 0], ["As", "2a", 0, 0, 0.4982], ["As", "2b", 0, 0.5, 0.4138], ["O", "4d", 0, 0.2494, 0.5005]], "relaxed_in": "r²SCAN", "starting_structure": "a guess, made by putting other elements into another crystal's structure, and relaxing or resizing it with learned potentials"}, "values": {"mean_charges_e": {"Y": 2.12, "As": -0.68, "O": -1.44}, "mean_basin_volumes_Å3": {"Y": 13.7, "As": 26.8, "O": 14.9}}, "ground_state": {"method": "r²SCAN", "program": "our DFT code", "energy_above_hull_meV_per_atom": 8, "magnetic_order": "none"}, "run_times": {"this_property": ["Our DFT code, r²SCAN single point with Bader charges (6 atoms, 800 k-points): 32 s on 4 vCPUs (AMD EPYC)."]}}